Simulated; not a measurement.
{"material": "P6₂22 NbGe₂(10-10) on Pm-3m CsCl(110)", "family": "metals on semiconductors and insulators", "design": {"substrate": "CsCl", "film": "NbGe2", "fit": 1}, "method": "One abrupt interface between two stoichiometric slabs in vacuum, at 0 K, with the film strained to the substrate. Indices are on the axes of each space group's standard setting. Each crystal was relaxed beforehand in r²SCAN+rVV10 in VASP. The learned potential PET-MAD ranked its faces and endings, and with D3 chose the arrangement, and but for magnetic metals and some other magnets set the film's thinning and inner displacements and each slab's far face, which DFT holds as they are. r²SCAN+rVV10 in our DFT code (PAW, 480 eV, dipole correction) relaxed up to 6 Å on each side of the interface, and the same atoms of each slab alone, for up to three pairs of endings. The values are those of the pair with the highest work of separation less the cost of its two cuts, which is the potential's less what the bare slabs gain in DFT. Band edges are those of the unstrained bulk crystals in HSE06, plus any spin–orbit shift from r²SCAN in VASP, lined up by the atoms' potentials in each slab's middle, and followed to the interface along any field there.", "check_against_measurements": {"summary": "The barriers were compared with published measurements on 249 pairs, whatever face was measured and with a pair's two barriers related by its measured gap, and were 0.45 eV off for electrons and 0.53 for holes (root mean square), with the largest misses on wide gaps. Their differences between two substrates under one metal beat predicting none, though for electrons only narrowly without the gaps of over 5 eV, but those between two metals on one substrate didn't: they were 0.44 eV off against 0.38, though 70% of those measured at 0.2 eV or more had the right sign. The works were compared with those of 62 pairs, mostly from liquid drops on ceramics or glass and then raised by 28% (the median by which the solid metals' calculated surface energies exceed their liquids' measured surface tensions), and were 0.76 J/m² too high on average, most of all on nitrides, SiC and diamond, and their differences were worse than predicting none (1.04 against 0.54 J/m²). The dipole is unchecked. Where two metals' barriers were calculated to differ by 0.65 eV or more, the measured difference was typically a third of that, so a ranking of metals is the calculation's, and may not hold in real contacts. The 25 electron barriers that were calculated at 0.6 eV or less, with 1.5 eV or more for holes, were 0.5 eV too low on average. About a fifth of the library was added after this comparison: most of its magnets, ordered alloys and semimetals, every crystal of over 24 atoms, and those with Pr, Nd or a noble gas. Eleven electron barriers with those metals, seven of them Cr's, were then 0.77 eV off, or 0.43 without Cr on BN, which was 2.2 eV too low. Three more were stopped unfinished.", "properties": {"electron barrier": {"bar": "missed, with an error in a change of substrate of 0.63 eV, against a bar of 0.40 and 1.31 for predicting no change", "least_change_taken_as_resolved": "0.65 eV"}, "hole barrier": {"bar": "missed, with an error in a change of substrate of 0.80 eV, against a bar of 0.40 and 1.71 for predicting no change", "least_change_taken_as_resolved": "0.8 eV"}}, "failed": {"a barrier's change between two metals on one substrate": "an error of 0.44 eV, against a bar of 0.40 and 0.38 for predicting no change", "work of separation": "an error in a change of 1.04 J/m², against a bar of 0.45 and 0.54 for predicting no change"}}, "known_limit": "Against measurements of liquid metals on crystals with a gap, this method's works of separation did worse than predicting no change. They are those of ideal, clean faces, and can be many times the measured ones, above all on diamond, SiC and nitrides.", "warnings": ["Nothing tests how far the two crystals would react in time, or whether this interface could be grown. Other faces, endings or oxygen contents can give very different values."], "substrate": {"formula": "CsCl", "space_group": "Pm-3m", "lattice_lengths_A": [4.092, 4.092, 4.092], "face": "(110)", "cells_in_the_ending": 1, "outer_planes_before_relaxing": "CsCl, CsCl at 2.9 Å", "on_the_relaxed_bare_face": "each element's outermost atom lies at a depth of 0.0 Å for Cs and 0.0 Å for Cl", "hse06_gap_eV": 6.59, "r2scan_rvv10_gap_without_spin_orbit_coupling_eV": 5.82, "spin_orbit_coupling_included": true, "bare_ionisation_energy_eV": 6.47, "bare_electron_affinity_eV": -0.12}, "film": {"formula": "NbGe2", "space_group": "P6_222", "lattice_lengths_A": [4.957, 4.957, 6.768], "face": "(10-10)", "cells_in_the_ending": 1, "outer_planes_before_relaxing": "Nb, Ge₂ at 0.7 Å, Ge at 1.4 Å, Nb₂ at 2.1 Å", "on_the_relaxed_bare_face": "each element's outermost atom lies at a depth of 0.0 Å for Nb and 0.3 Å for Ge", "note": "The lattice lengths are the unstrained crystal's, and the bare levels the strained film's.", "bare_work_function_eV": 3.85}, "fit": "2 cells of NbGe₂(10-10) on 3 of CsCl(110), with [0001] along [1-11], in 71.1 Å² and 96 atoms; the film is strained by +4.7% and +1.1% in the plane and −1.2% along its normal", "values": {"electron_barrier_eV": 2.22, "hole_barrier_eV": 4.36, "work_of_separation_J_per_m2": 0.67, "shortest_distance_across_A": 2.57, "interface_dipole_eV": 1.74}, "standard_errors": {}, "definitions": {"electron_barrier_eV": "The substrate's conduction edge less the Fermi level.", "hole_barrier_eV": "The Fermi level less the substrate's valence edge.", "work_of_separation_J_per_m2": "The energy to part the interface into two relaxed slabs, with the film still strained.", "shortest_distance_across_A": "The shortest distance between an atom of the substrate and one of the film.", "interface_dipole_eV": "How far joining raises the film's levels against the substrate's, from where a common vacuum level puts them."}, "search": ["the learned potential PET-MAD, with D3's dispersion, relaxed 32 placings of 2 pairs of endings, and has a work of separation of 0.74 J/m² for this one", "CsCl ends, before relaxing and in one cell of its face, in CsCl, CsCl at 2.9 Å", "NbGe₂ ends, before relaxing and in one cell of its face, in Nb, Ge₂ at 0.7 Å, Ge at 1.4 Å, Nb₂ at 2.1 Å", "NbGe₂ is chiral, and the search may have laid it in either hand"], "other_endings": ["in the same DFT with NbGe₂ ending in Ge₂, Ge at 0.7 Å, Nb₂ at 1.4 Å, Ge at 2.2 Å, which ranks 0.27 J/m² behind: electron barrier 3.07 eV, hole barrier 3.52 eV, dipole +1.56 eV and work of separation 0.40 J/m², with a bare work function of 4.51 eV for NbGe₂ and Ge–Cl nearest across (its joined cell's furthest atom, of Ge, moved 0.36 Å)"], "bonding": "shortest distance across 2.57 Å (Nb–Cl, the film's atom first); contacts within 1.17 times their covalent radii and 0.7 Å of both atoms' shortest: Nb–Cl 2.8 per nm² at 2.57 Å, Ge–Cs 7.0 per nm² at 3.56–4.07 Å", "structure": {"cell_A": [[4.092, 5.788, 0.0], [-8.185, 5.788, 0.0], [0.0, 0.0, 46.08]], "symbols": "Cs Cl Cs Cl Cs Cl Cs Cl Cs Cl Cs Cl Cs Cl Cs Cl Cs Cl Cs Cl Cs Cl Cs Cl Cs Cl Cs Cl Cs Cl Cs Cl Cs Cl Cs Cl Cs Cl Cs Cl Cs Cl Ge Ge Ge Nb Nb Ge Ge Ge Nb Ge Ge Ge Nb Nb Ge Ge Ge Nb Ge Ge Ge Nb Nb Ge Ge Ge Nb Ge Ge Ge Nb Nb Ge Ge Ge Nb Ge Ge Ge Nb Nb Ge Ge Ge Nb Ge Ge Ge Nb Nb Ge Ge Ge Nb", "substrate_atoms": 42, "positions_from_the_learned_potential_A": [[-8.18, 5.79, 7.08], [-2.05, 8.68, 7.1], [-4.08, 8.69, 9.97], [-6.14, 5.79, 9.95], [-4.09, 5.79, 12.88], [-2.05, 8.68, 12.88], [-4.09, 8.68, 15.78], [-2.05, 5.79, 15.78], [-4.09, 5.79, 18.67], [-2.05, 8.68, 18.67], [-4.12, 8.72, 21.44], [-2.05, 5.79, 21.81], [-3.95, 6.43, 24.73], [-1.7, 9.35, 24.98], [0.0, 5.79, 7.08], [-6.14, 8.68, 7.1], [0.01, 2.9, 9.97], [2.04, 5.79, 9.95], [0.0, 0.0, 12.88], [-6.14, 8.68, 12.88], [-0.0, 2.89, 15.78], [-6.14, 5.79, 15.78], [0.0, 0.0, 18.67], [2.05, 2.89, 18.67], [0.03, 2.9, 21.43], [-6.1, 5.75, 21.58], [-4.1, 11.54, 24.36], [1.99, 2.92, 24.18], [-4.09, 5.79, 7.08], [-2.05, 2.89, 7.1], [-4.08, 2.9, 9.97], [-2.05, 5.79, 9.95], [-0.0, 5.79, 12.88], [-2.05, 2.89, 12.88], [0.0, 8.68, 15.78], [2.05, 5.79, 15.78], [-0.0, 5.79, 18.67], [-2.05, 2.89, 18.67], [0.02, 8.66, 21.77], [2.04, 5.84, 21.54], [-0.37, 5.06, 24.89], [-2.5, 1.99, 25.06], [1.96, 4.34, 39.0], [-1.83, 3.98, 38.99], [2.11, 7.05, 38.44], [-0.21, 5.86, 37.73], [0.34, 2.47, 37.73], [0.07, 8.5, 37.14], [-1.65, 3.94, 36.33], [1.78, 4.39, 36.33], [2.11, 7.06, 35.61], [-0.3, 5.88, 34.95], [0.43, 2.45, 34.96], [0.06, 8.51, 34.31], [1.77, 4.42, 33.54], [-1.65, 3.92, 33.54], [2.11, 7.06, 32.8], [0.39, 2.51, 32.09], [-0.25, 5.82, 32.09], [0.05, 8.51, 31.44], [1.77, 4.43, 30.67], [-1.65, 3.92, 30.72], [2.11, 7.08, 30.14], [-0.25, 5.88, 29.32], [0.4, 2.48, 29.3], [0.03, 8.51, 28.47], [-1.53, 3.89, 28.0], [1.73, 4.54, 27.84], [2.1, 7.14, 27.43], [-2.13, 7.24, 39.0], [-5.92, 6.88, 38.99], [-1.98, 9.95, 38.44], [-4.31, 8.76, 37.73], [-3.75, 5.36, 37.73], [-4.03, 11.4, 37.14], [-5.74, 6.84, 36.33], [-2.31, 7.28, 36.33], [-1.99, 9.96, 35.61], [-4.39, 8.78, 34.95], [-3.66, 5.34, 34.96], [-4.03, 11.4, 34.31], [-2.32, 7.31, 33.54], [-5.74, 6.81, 33.54], [-1.98, 9.96, 32.8], [-3.72, 5.41, 32.09], [-4.36, 8.71, 32.08], [-4.03, 11.4, 31.44], [-2.33, 7.31, 30.7], [-5.75, 6.8, 30.66], [-1.99, 9.93, 30.14], [-4.37, 8.75, 29.29], [-3.72, 5.36, 29.32], [-4.04, 11.41, 28.4], [-5.72, 6.67, 27.83], [-2.47, 7.3, 27.93], [-2.04, 9.85, 27.41]], "relaxed_positions_A": [[-8.18, 5.79, 7.08], [-2.05, 8.68, 7.1], [-4.08, 8.69, 9.97], [-6.14, 5.79, 9.95], [-4.09, 5.79, 12.88], [-2.05, 8.68, 12.88], [-4.09, 8.68, 15.78], [-2.05, 5.79, 15.78], [-4.09, 5.79, 18.67], [-2.05, 8.68, 18.67], [-4.1, 8.71, 21.46], [-2.05, 5.78, 21.74], [-3.95, 6.37, 24.69], [-1.75, 9.31, 24.95], [0.0, 5.79, 7.08], [-6.14, 8.68, 7.1], [0.01, 2.9, 9.97], [2.04, 5.79, 9.95], [0.0, 0.0, 12.88], [-6.14, 8.68, 12.88], [0.0, 2.89, 15.78], [-6.14, 5.79, 15.78], [0.0, 0.0, 18.67], [2.05, 2.89, 18.67], [0.01, 2.88, 21.45], [-6.1, 5.75, 21.52], [-4.09, 11.56, 24.37], [2.01, 2.91, 24.11], [-4.09, 5.79, 7.08], [-2.05, 2.89, 7.1], [-4.08, 2.9, 9.97], [-2.05, 5.79, 9.95], [0.0, 5.79, 12.88], [-2.05, 2.89, 12.88], [0.0, 8.68, 15.78], [2.05, 5.79, 15.78], [0.0, 5.79, 18.67], [-2.05, 2.89, 18.67], [0.01, 8.65, 21.83], [2.03, 5.83, 21.5], [-0.33, 5.13, 24.81], [-2.45, 2.08, 25.03], [1.95, 4.35, 39.0], [-1.84, 3.98, 38.99], [2.1, 7.06, 38.45], [-0.23, 5.86, 37.73], [0.33, 2.47, 37.73], [0.05, 8.5, 37.14], [-1.66, 3.95, 36.33], [1.77, 4.39, 36.33], [2.09, 7.06, 35.61], [-0.31, 5.88, 34.96], [0.42, 2.45, 34.96], [0.05, 8.51, 34.31], [1.76, 4.42, 33.54], [-1.66, 3.92, 33.54], [2.1, 7.06, 32.8], [0.41, 2.51, 32.09], [-0.29, 5.83, 32.09], [0.04, 8.51, 31.42], [1.74, 4.45, 30.66], [-1.63, 3.89, 30.68], [2.12, 7.07, 30.14], [-0.25, 5.92, 29.29], [0.44, 2.45, 29.26], [0.01, 8.51, 28.57], [-1.44, 3.91, 27.96], [1.66, 4.57, 27.79], [2.08, 7.17, 27.47], [-2.14, 7.24, 39.0], [-5.93, 6.88, 38.99], [-1.99, 9.95, 38.45], [-4.32, 8.76, 37.73], [-3.77, 5.36, 37.73], [-4.04, 11.4, 37.14], [-5.75, 6.84, 36.33], [-2.33, 7.28, 36.33], [-2.0, 9.96, 35.61], [-4.41, 8.78, 34.96], [-3.67, 5.34, 34.96], [-4.04, 11.4, 34.31], [-2.33, 7.31, 33.54], [-5.76, 6.81, 33.54], [-2.0, 9.96, 32.8], [-3.7, 5.4, 32.09], [-4.4, 8.72, 32.09], [-4.05, 11.41, 31.42], [-2.37, 7.33, 30.67], [-5.73, 6.78, 30.66], [-2.03, 9.95, 30.13], [-4.42, 8.78, 29.25], [-3.73, 5.31, 29.28], [-4.06, 11.41, 28.44], [-5.66, 6.67, 27.8], [-2.55, 7.32, 27.89], [-2.04, 9.85, 27.44]], "largest_force_eV_per_A": 0.024}, "run_times": ["structure search with the learned potential PET-MAD and D3 (96 atoms): 241 s on 16 vCPUs (AMD EPYC).", "r²SCAN+rVV10 potentials and edges of a bulk crystal in our DFT code (2 atoms): 5 s on 16 vCPUs (AMD EPYC).", "HSE06 band edges of a bulk crystal in our DFT code (2 atoms): 5 s on 16 vCPUs (AMD EPYC).", "r²SCAN+rVV10 relaxation of a slab in our DFT code, 5 runs (42 to 96 atoms): 26 to 441 s each on 16 vCPUs (Intel Xeon).", "r²SCAN+rVV10 single point of a slab in our DFT code, 5 runs (42 to 96 atoms): 126 to 545 s each on 16 vCPUs (Intel Xeon)."]}